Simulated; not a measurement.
{"series": "Diffusion of Ti in place of Si, with one Si vacancy, along grain boundaries of WSi2 (C11b)", "what_changes": "the boundary", "about": "These values are gathered from the members' own records, and the series may have further members that aren't given here. A pair of members is compared in the methods that have both. The methods disagree on it if two put it in opposite orders, each by more than any stated margin, and it's otherwise too close to tell if one is within that margin. Signs are counted likewise. A percentage is null where the mean size is within the margin. Agreement between methods doesn't show that they're right.", "quantities": [{"quantity": "migration barrier in the easiest direction, in eV", "methods_and_checks": ["r²SCAN forms and saddles in the DFT code, from a learned potential's search, with the other methods as single points on those structures, scaled to their own lattices. They're at 0 K, with one defect in a small periodic cell. Each migration barrier counts from the lowest state in its own cell, so a boundary that binds the mover can have a higher one than the crystal and still carry more. A migration barrier leaves out the cost of forming the defect. Antisites weren't sought beside a guest, while one of the host's own defects stands for any small group that was found with that atom less or more. Too few measurements could be compared to pass or fail our migration barriers in conducting compounds. The mean error of r²SCAN was 1.56 eV for 3 loosely measured activation energies of guests in films of TiN (205% of their size, with all of ours too high). Such measurements disagree widely, and a film may have open gaps between its grains."], "members": [{"member": "(211) twin boundary", "r²SCAN": 2.96, "PBEsol": 3.0, "RPBE": 2.76}, {"member": "(112)[1-10] symmetric tilt boundary", "r²SCAN": 2.63, "PBEsol": 2.67, "RPBE": 2.39}, {"member": "(114)[1-10] symmetric tilt boundary", "r²SCAN": 2.42, "PBEsol": 2.13, "RPBE": 2.11}], "agreement": {"margin": 0.05, "all methods": {"on_each_member's_sign": {"agree": 3, "disagree": 0}, "on_each_pair's_order": {"agree": 3, "disagree": 0}}, "PBEsol against r²SCAN": {"on_each_member's_sign": {"agree": 3, "disagree": 0}, "on_each_pair's_order": {"agree": 3, "disagree": 0}, "mean_difference": -0.07, "mean_absolute_difference_as_percent_of_the_mean_size": 4.6, "mean_absolute_difference_in_changes_between_members_as_percent_of_their_mean_size": 61.1}, "RPBE against r²SCAN": {"on_each_member's_sign": {"agree": 3, "disagree": 0}, "on_each_pair's_order": {"agree": 3, "disagree": 0}, "mean_difference": -0.25, "mean_absolute_difference_as_percent_of_the_mean_size": 9.4, "mean_absolute_difference_in_changes_between_members_as_percent_of_their_mean_size": 20.4}}}, {"quantity": "segregation energy of the lowest state, in eV (negative where it's bound)", "methods_and_checks": [{"for": ["(211) twin boundary", "(114)[1-10] symmetric tilt boundary"], "about": "r²SCAN forms and saddles in the DFT code, from a learned potential's search, with the other methods as single points on those structures, scaled to their own lattices. They're at 0 K, with one defect in a small periodic cell. Each migration barrier counts from the lowest state in its own cell, so a boundary that binds the mover can have a higher one than the crystal and still carry more. A migration barrier leaves out the cost of forming the defect. Antisites weren't sought beside a guest, while one of the host's own defects stands for any small group that was found with that atom less or more. Too few measurements could be compared to pass or fail our migration barriers in conducting compounds. The mean error of r²SCAN was 1.56 eV for 3 loosely measured activation energies of guests in films of TiN (205% of their size, with all of ours too high). Such measurements disagree widely, and a film may have open gaps between its grains. The perfect crystal's energy, from which a segregation energy counts, is corrected to a cell of 432 sites, by a method's own change there, or else by that of r²SCAN (or RPBE, for RPBE+D4). In MoSi2 and WSi2 a defect's energy can converge slowly with the cell's size. So a weak binding's sign may differ at a lower coverage. "}, {"for": ["(112)[1-10] symmetric tilt boundary"], "about": "r²SCAN forms and saddles in the DFT code, from a learned potential's search, with the other methods as single points on those structures, scaled to their own lattices. They're at 0 K, with one defect in a small periodic cell. Each migration barrier counts from the lowest state in its own cell, so a boundary that binds the mover can have a higher one than the crystal and still carry more. A migration barrier leaves out the cost of forming the defect. Antisites weren't sought beside a guest, while one of the host's own defects stands for any small group that was found with that atom less or more. Too few measurements could be compared to pass or fail our migration barriers in conducting compounds. The mean error of r²SCAN was 1.56 eV for 3 loosely measured activation energies of guests in films of TiN (205% of their size, with all of ours too high). Such measurements disagree widely, and a film may have open gaps between its grains. In MoSi2 and WSi2 a defect's energy can converge slowly with the cell's size. So a weak binding's sign may differ at a lower coverage. For Si sites at this twin the two cells' errors mostly cancel, so the perfect crystal's usual cell is kept. "}], "members": [{"member": "(211) twin boundary", "r²SCAN": -1.92, "PBEsol": -1.89, "RPBE": -1.7}, {"member": "(112)[1-10] symmetric tilt boundary", "r²SCAN": -2.42, "PBEsol": -2.54, "RPBE": -2.25}, {"member": "(114)[1-10] symmetric tilt boundary", "r²SCAN": -2.91, "PBEsol": -2.83, "RPBE": -2.56}], "agreement": {"margin": 0.05, "all methods": {"on_each_member's_sign": {"agree": 3, "disagree": 0}, "on_each_pair's_order": {"agree": 3, "disagree": 0}}, "PBEsol against r²SCAN": {"on_each_member's_sign": {"agree": 3, "disagree": 0}, "on_each_pair's_order": {"agree": 3, "disagree": 0}, "mean_difference": -0.00333, "mean_absolute_difference_as_percent_of_the_mean_size": 3.2, "mean_absolute_difference_in_changes_between_members_as_percent_of_their_mean_size": 20.2}, "RPBE against r²SCAN": {"on_each_member's_sign": {"agree": 3, "disagree": 0}, "on_each_pair's_order": {"agree": 3, "disagree": 0}, "mean_difference": 0.247, "mean_absolute_difference_as_percent_of_the_mean_size": 10.2, "mean_absolute_difference_in_changes_between_members_as_percent_of_their_mean_size": 18.2}}}, {"quantity": "migration barrier in the easiest direction less the perfect crystal's, in eV", "methods_and_checks": ["r²SCAN forms and saddles in the DFT code, from a learned potential's search, with the other methods as single points on those structures, scaled to their own lattices. They're at 0 K, with one defect in a small periodic cell. Each migration barrier counts from the lowest state in its own cell, so a boundary that binds the mover can have a higher one than the crystal and still carry more. A migration barrier leaves out the cost of forming the defect. Antisites weren't sought beside a guest, while one of the host's own defects stands for any small group that was found with that atom less or more. Too few measurements could be compared to pass or fail our migration barriers in conducting compounds. The mean error of r²SCAN was 1.56 eV for 3 loosely measured activation energies of guests in films of TiN (205% of their size, with all of ours too high). Such measurements disagree widely, and a film may have open gaps between its grains."], "members": [{"member": "(211) twin boundary", "r²SCAN": 1.71, "PBEsol": 1.76, "RPBE": 1.58}, {"member": "(112)[1-10] symmetric tilt boundary", "r²SCAN": 1.38, "PBEsol": 1.44, "RPBE": 1.22}, {"member": "(114)[1-10] symmetric tilt boundary", "r²SCAN": 1.17, "PBEsol": 0.89, "RPBE": 0.93}], "agreement": {"margin": 0.05, "all methods": {"on_each_member's_sign": {"agree": 3, "disagree": 0}, "on_each_pair's_order": {"agree": 3, "disagree": 0}}, "PBEsol against r²SCAN": {"on_each_member's_sign": {"agree": 3, "disagree": 0}, "on_each_pair's_order": {"agree": 3, "disagree": 0}, "mean_difference": -0.0567, "mean_absolute_difference_as_percent_of_the_mean_size": 9.2, "mean_absolute_difference_in_changes_between_members_as_percent_of_their_mean_size": 63.0}, "RPBE against r²SCAN": {"on_each_member's_sign": {"agree": 3, "disagree": 0}, "on_each_pair's_order": {"agree": 3, "disagree": 0}, "mean_difference": -0.177, "mean_absolute_difference_as_percent_of_the_mean_size": 12.4, "mean_absolute_difference_in_changes_between_members_as_percent_of_their_mean_size": 20.4}}}, {"quantity": "activation energy of that mover's dilute flux in the easiest direction less the perfect crystal's, in eV (with the segregation energy counted)", "methods_and_checks": [{"for": ["(112)[1-10] symmetric tilt boundary"], "about": "r²SCAN forms and saddles in the DFT code, from a learned potential's search, with the other methods as single points on those structures, scaled to their own lattices. They're at 0 K, with one defect in a small periodic cell. Each migration barrier counts from the lowest state in its own cell, so a boundary that binds the mover can have a higher one than the crystal and still carry more. A migration barrier leaves out the cost of forming the defect. Antisites weren't sought beside a guest, while one of the host's own defects stands for any small group that was found with that atom less or more. Too few measurements could be compared to pass or fail our migration barriers in conducting compounds. The mean error of r²SCAN was 1.56 eV for 3 loosely measured activation energies of guests in films of TiN (205% of their size, with all of ours too high). Such measurements disagree widely, and a film may have open gaps between its grains. In MoSi2 and WSi2 a defect's energy can converge slowly with the cell's size. So a weak binding's sign may differ at a lower coverage. For Si sites at this twin the two cells' errors mostly cancel, so the perfect crystal's usual cell is kept. "}, {"for": ["(114)[1-10] symmetric tilt boundary"], "about": "r²SCAN forms and saddles in the DFT code, from a learned potential's search, with the other methods as single points on those structures, scaled to their own lattices. They're at 0 K, with one defect in a small periodic cell. Each migration barrier counts from the lowest state in its own cell, so a boundary that binds the mover can have a higher one than the crystal and still carry more. A migration barrier leaves out the cost of forming the defect. Antisites weren't sought beside a guest, while one of the host's own defects stands for any small group that was found with that atom less or more. Too few measurements could be compared to pass or fail our migration barriers in conducting compounds. The mean error of r²SCAN was 1.56 eV for 3 loosely measured activation energies of guests in films of TiN (205% of their size, with all of ours too high). Such measurements disagree widely, and a film may have open gaps between its grains. The perfect crystal's energy, from which a segregation energy counts, is corrected to a cell of 432 sites, by a method's own change there, or else by that of r²SCAN (or RPBE, for RPBE+D4). In MoSi2 and WSi2 a defect's energy can converge slowly with the cell's size. So a weak binding's sign may differ at a lower coverage. "}], "members": [{"member": "(112)[1-10] symmetric tilt boundary", "r²SCAN": -1.04, "PBEsol": -1.1, "RPBE": -1.03}, {"member": "(114)[1-10] symmetric tilt boundary", "r²SCAN": -1.74, "PBEsol": -1.94, "RPBE": -1.63}], "agreement": {"margin": 0.05, "all methods": {"on_each_member's_sign": {"agree": 2, "disagree": 0}, "on_each_pair's_order": {"agree": 1, "disagree": 0}}, "PBEsol against r²SCAN": {"on_each_member's_sign": {"agree": 2, "disagree": 0}, "on_each_pair's_order": {"agree": 1, "disagree": 0}, "mean_difference": -0.13, "mean_absolute_difference_as_percent_of_the_mean_size": 9.4, "mean_absolute_difference_in_changes_between_members_as_percent_of_their_mean_size": 20.0}, "RPBE against r²SCAN": {"on_each_member's_sign": {"agree": 2, "disagree": 0}, "on_each_pair's_order": {"agree": 1, "disagree": 0}, "mean_difference": 0.06, "mean_absolute_difference_as_percent_of_the_mean_size": 4.3, "mean_absolute_difference_in_changes_between_members_as_percent_of_their_mean_size": 14.3}}}]}